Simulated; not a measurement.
{"material": "I-42d ZnCN₂(110) on Pbca ZnSb(010)", "family": "junctions of semiconductors and insulators", "design": {"substrate": "ZnSb", "film": "ZnCN2", "fit": 1}, "method": "One abrupt interface between two stoichiometric slabs in vacuum, at 0 K, with the film strained to the substrate. Indices are on the axes of each space group's standard setting. Each crystal was relaxed beforehand in r²SCAN+rVV10 in VASP. The learned potential PET-MAD ranked its faces and endings, and with D3 chose the arrangement, and but for magnetic metals and some other magnets set the film's thinning and inner displacements and each slab's far face, which DFT holds as they are. r²SCAN+rVV10 in our DFT code (PAW, 480 eV, dipole correction) relaxed up to 6 Å on each side of the interface, and the same atoms of each slab alone, for up to three pairs of endings. The values are those of the pair with the highest work of separation less the cost of its two cuts, which is the potential's less what the bare slabs gain in DFT. Band edges are those of the unstrained bulk crystals in HSE06, plus any spin–orbit shift, lined up by the atoms' potentials in each slab's middle, and followed to the interface along any field there. The spin–orbit shifts of ZnSb and ZnCN₂ are from r²SCAN in VASP.", "check_against_measurements": {"summary": "The valence offsets were compared with published measurements on 103 pairs, whatever face was measured, and the conduction offsets on 40, many of them derived from measured gaps. They were 0.91 and 0.93 eV off (root mean square). Half of the valence offsets were within 0.38 eV, but 19 missed by over 1 eV, and the worst by 3.9 eV. Sorted afterwards, those with a face that is said to be made neutral by a partly filled plane, or with a warning of a field, did no better than predicting no change, and those with a gap of over 6 eV were about 1.2 eV off. The work and the dipole are unchecked. About a fifth of the library was added after this comparison: most of its magnets, ordered alloys and semimetals, every crystal of over 24 atoms, and those with Pr, Nd or a noble gas.", "properties": {"valence offset": {"bar": "missed, with a mean error in a change of 0.92 eV, against a bar of 0.35 and 1.76 for predicting no change", "least_change_taken_as_resolved": "0.95 eV"}, "conduction offset": {"bar": "missed, with a mean error in a change of 0.70 eV, against a bar of 0.35 and 1.42 for predicting no change", "least_change_taken_as_resolved": "0.95 eV"}}}, "known_limit": "Our DFT code often warns that a k-mesh, which is shifted off Γ, lacks the crystal's symmetry. For 107 bulk crystals with that warning, the HSE06 gaps were within 0.1 eV of VASP's. Its effect on the slabs is untested.", "warnings": ["Nothing tests how far the two crystals would react in time, or whether this interface could be grown. Other faces, endings or oxygen contents can give very different values."], "caution": "Some of these results are doubtful; see the notes after them.", "substrate": {"formula": "ZnSb", "space_group": "Pbca", "lattice_lengths_A": [6.194, 7.691, 8.097], "face": "(010)", "cells_in_the_ending": 1, "outer_planes_before_relaxing": "Zn₂Sb₂, Zn₂Sb₂ at 1.5 Å", "on_the_relaxed_bare_face": "each element's outermost atom lies at a depth of 0.0 Å for Sb and 0.9 Å for Zn", "hse06_gap_eV": 0.57, "r2scan_rvv10_gap_without_spin_orbit_coupling_eV": 0.43, "spin_orbit_coupling_included": true, "bare_ionisation_energy_eV": 4.56, "bare_electron_affinity_eV": 3.99}, "film": {"formula": "ZnCN2", "space_group": "I-42d", "lattice_lengths_A": [8.693, 8.693, 5.449], "face": "(110)", "cells_in_the_ending": 1, "outer_planes_before_relaxing": "N, ZnC at 0.5 Å, N₂ at 0.8 Å, ZnC at 1.1 Å", "on_the_relaxed_bare_face": "each element's outermost atom lies at a depth of 0.0 Å for N, 0.3 Å for C and 0.9 Å for Zn", "note": "The lattice lengths are the unstrained crystal's, and the bare levels the strained film's.", "hse06_gap_eV": 4.92, "r2scan_rvv10_gap_without_spin_orbit_coupling_eV": 3.79, "spin_orbit_coupling_included": true, "bare_ionisation_energy_eV": 7.45, "bare_electron_affinity_eV": 2.53}, "fit": "3 cells of ZnCN₂(110) on 2 of ZnSb(010), with [1-1-3] along [10-1], in 100.3 Å² and 240 atoms; the film is strained by +0.8% and −0.9% in the plane and +0.3% along its normal", "values": {"valence_offset_eV": -2.53, "conduction_offset_eV": 1.82, "work_of_separation_J_per_m2": 0.43, "shortest_distance_across_A": 2.04, "interface_dipole_eV": 0.36, "alignment": "straddling (type I), with the lower conduction edge in ZnSb and the higher valence edge in ZnSb"}, "standard_errors": {}, "definitions": {"valence_offset_eV": "The film's valence edge less the substrate's.", "conduction_offset_eV": "The film's conduction edge less the substrate's.", "work_of_separation_J_per_m2": "The energy to part the interface into two relaxed slabs, with the film still strained.", "shortest_distance_across_A": "The shortest distance between an atom of the substrate and one of the film.", "interface_dipole_eV": "How far joining raises the film's levels against the substrate's, from where a common vacuum level puts them."}, "search": ["the learned potential PET-MAD, with D3's dispersion, relaxed 32 placings, and has a work of separation of 0.44 J/m² for this one", "ZnSb ends, before relaxing and in one cell of its face, in Zn₂Sb₂, Zn₂Sb₂ at 1.5 Å", "ZnCN₂ ends, before relaxing and in one cell of its face, in N, ZnC at 0.5 Å, N₂ at 0.8 Å, ZnC at 1.1 Å"], "other_endings": [], "bonding": "shortest distance across 2.04 Å (N–Zn, the film's atom first); contacts within 1.17 times their covalent radii and 0.7 Å of both atoms' shortest: N–Zn 2.0 per nm² at 2.04–2.10 Å, Zn–Sb 2.0 per nm² at 2.67–2.85 Å", "structure": {"cell_A": [[6.194, 8.097, 0.0], [-6.194, 8.097, 0.0], [0.0, 0.0, 53.76]], "symbols": "Zn Zn Sb Sb Sb Sb Zn Zn Zn Zn Sb Sb Sb Sb Zn Zn Zn Zn Sb Sb Sb Sb Zn Zn Zn Zn Sb Sb Sb Sb Zn Zn Zn Zn Sb Sb Sb Sb Zn Zn Zn Zn Sb Sb Sb Sb Zn Zn Zn Zn Sb Sb Sb Sb Zn Zn Zn Zn Sb Sb Sb Sb Zn Zn Zn Zn Sb Sb Sb Sb Zn Zn Zn Zn Sb Sb Sb Sb Zn Zn Zn Zn Sb Sb Sb Sb Zn Zn Zn Zn Sb Sb Sb Sb Zn Zn N C Zn N N Zn C N N C Zn N N Zn C N N C Zn N N Zn C N N C Zn N N Zn C N N C Zn N N Zn C N N C Zn N N Zn C N N C Zn N N Zn C N N C Zn N N Zn C N N C Zn N N Zn C N N C Zn N N Zn C N N C Zn N N Zn C N N C Zn N N Zn C N N C Zn N N Zn C N N C Zn N N Zn C N N C Zn N N Zn C N N C Zn N N Zn C N N C Zn N N Zn C N N C Zn N N Zn C N", "substrate_atoms": 96, "positions_from_the_learned_potential_A": [[2.54, 7.17, 7.95], [-0.56, 13.08, 7.95], [-5.34, 8.95, 6.99], [-2.24, 11.29, 6.99], [5.23, 7.44, 8.56], [2.13, 4.7, 8.56], [-3.01, 9.48, 8.74], [0.09, 2.67, 8.74], [0.2, 7.08, 10.93], [3.3, 5.07, 10.93], [-4.01, 8.98, 11.14], [-0.92, 11.26, 11.15], [3.98, 7.21, 12.39], [0.88, 4.93, 12.39], [-0.24, 9.12, 12.56], [-3.34, 11.12, 12.56], [2.86, 7.07, 14.79], [-0.24, 13.17, 14.79], [-5.31, 8.98, 14.96], [-2.22, 11.26, 14.96], [5.31, 7.21, 16.24], [2.22, 4.93, 16.24], [-2.86, 9.12, 16.41], [0.24, 3.02, 16.41], [0.24, 7.07, 18.64], [3.34, 5.07, 18.64], [-3.98, 8.98, 18.8], [-0.88, 11.26, 18.8], [3.98, 7.21, 20.08], [0.88, 4.93, 20.08], [-0.24, 9.12, 20.25], [-3.34, 11.12, 20.25], [2.86, 7.07, 22.48], [-0.24, 13.17, 22.48], [-5.31, 8.98, 22.65], [-2.22, 11.26, 22.65], [5.29, 7.23, 23.89], [2.16, 4.89, 23.91], [-2.91, 9.15, 24.08], [0.14, 2.97, 24.13], [-0.01, 7.16, 26.28], [3.48, 5.07, 26.18], [-3.97, 8.97, 26.49], [-0.82, 11.36, 26.63], [4.13, 7.07, 27.73], [1.0, 5.01, 27.41], [-0.25, 9.13, 27.89], [-3.4, 11.13, 27.91], [-3.65, 7.17, 7.95], [-0.56, 4.98, 7.95], [0.86, 8.95, 6.99], [-2.24, 3.2, 6.99], [-0.96, 7.44, 8.56], [2.13, 12.8, 8.56], [3.18, 9.48, 8.74], [0.09, 10.77, 8.74], [0.2, 15.18, 10.93], [-2.9, 5.07, 10.93], [2.18, 8.98, 11.14], [-0.92, 3.17, 11.15], [-2.22, 7.21, 12.39], [0.88, 13.03, 12.39], [-0.24, 1.02, 12.56], [2.86, 11.12, 12.56], [-3.34, 7.07, 14.79], [-0.24, 5.07, 14.79], [0.88, 8.98, 14.96], [-2.22, 3.16, 14.96], [-0.88, 7.21, 16.24], [2.22, 13.03, 16.24], [3.34, 9.12, 16.41], [0.24, 11.12, 16.41], [0.24, 15.17, 18.64], [-2.86, 5.07, 18.64], [2.22, 8.98, 18.8], [-0.88, 3.16, 18.8], [-2.22, 7.21, 20.08], [0.88, 13.03, 20.08], [-0.24, 1.02, 20.25], [2.86, 11.12, 20.25], [-3.34, 7.07, 22.48], [-0.24, 5.07, 22.48], [0.88, 8.98, 22.65], [-2.22, 3.16, 22.65], [-0.94, 7.24, 23.86], [2.19, 13.02, 23.89], [3.29, 9.12, 24.13], [0.2, 11.1, 24.15], [0.28, 15.12, 26.23], [-2.94, 5.28, 26.28], [2.2, 8.76, 26.57], [-0.94, 3.17, 26.55], [-2.23, 7.28, 27.88], [0.96, 13.16, 27.9], [-0.22, 1.0, 27.88], [2.59, 11.18, 27.3], [-2.73, 6.21, 46.77], [-2.31, 5.13, 46.54], [-0.02, 3.89, 45.91], [-1.86, 3.98, 46.32], [1.17, 5.41, 45.98], [-3.0, 7.86, 45.88], [0.83, 6.52, 45.6], [0.56, 7.62, 45.15], [-2.72, 7.67, 43.83], [-3.01, 6.56, 43.42], [0.86, 2.47, 43.17], [-3.36, 5.46, 43.03], [-0.29, 4.07, 42.93], [-2.3, 3.83, 42.72], [0.09, 5.17, 42.55], [0.44, 6.26, 42.14], [-2.56, 8.95, 40.74], [-2.13, 7.9, 40.29], [0.29, 6.56, 40.15], [-1.68, 6.84, 39.89], [1.42, 2.79, 39.93], [-2.8, 5.21, 39.66], [0.97, 3.84, 39.52], [0.53, 4.9, 39.08], [-2.75, 4.95, 37.66], [-2.98, 9.22, 37.26], [0.9, 5.13, 37.09], [-3.28, 8.09, 36.89], [-0.18, 6.74, 36.75], [-2.2, 6.48, 36.56], [0.11, 7.87, 36.39], [0.34, 3.6, 35.99], [-2.41, 6.23, 34.53], [-2.11, 5.16, 34.05], [0.28, 3.83, 34.0], [-1.76, 4.07, 33.56], [1.32, 5.44, 33.53], [-2.87, 7.89, 33.53], [0.92, 6.56, 33.22], [0.54, 7.66, 32.86], [-2.73, 7.63, 31.52], [-3.0, 6.48, 31.21], [0.91, 2.42, 30.87], [-3.31, 5.33, 30.95], [-0.26, 3.97, 30.61], [-2.04, 3.9, 31.38], [0.15, 5.08, 30.29], [0.56, 6.14, 29.88], [3.47, 8.91, 46.77], [3.89, 7.83, 46.54], [-0.02, 14.68, 45.91], [4.33, 6.68, 46.32], [-5.03, 8.11, 45.98], [3.2, 10.56, 45.88], [0.83, 1.12, 45.6], [0.56, 2.22, 45.15], [3.47, 10.37, 43.83], [3.18, 9.26, 43.42], [0.86, 13.27, 43.17], [2.84, 8.15, 43.03], [-0.29, 14.87, 42.93], [3.9, 6.53, 42.72], [0.09, 15.97, 42.55], [0.44, 0.87, 42.14], [-2.56, 3.55, 40.74], [4.06, 10.6, 40.29], [0.29, 1.16, 40.15], [4.52, 9.54, 39.89], [1.42, 13.58, 39.93], [3.39, 7.91, 39.66], [0.97, 14.64, 39.52], [-5.66, 7.6, 39.08], [3.44, 7.65, 37.66], [3.21, 11.92, 37.26], [-5.3, 7.83, 37.09], [2.91, 10.79, 36.89], [-0.18, 1.34, 36.75], [4.0, 9.18, 36.56], [0.11, 2.48, 36.39], [0.34, 14.4, 35.99], [3.72, 8.87, 34.61], [4.01, 7.8, 34.12], [0.17, 14.7, 34.05], [4.38, 6.73, 33.66], [-4.86, 8.16, 33.72], [3.25, 10.49, 33.67], [-5.15, 9.27, 33.31], [0.83, 2.29, 32.86], [3.58, 10.18, 31.68], [3.23, 9.11, 31.23], [0.86, 13.27, 31.11], [2.84, 8.02, 30.85], [-0.23, 14.89, 30.79], [3.97, 6.48, 30.34], [0.11, 15.96, 30.32], [0.38, 0.85, 29.81], [-2.73, 11.61, 46.77], [-2.31, 10.53, 46.54], [-0.02, 9.29, 45.91], [-1.86, 9.37, 46.32], [1.17, 10.81, 45.98], [3.2, 5.17, 45.88], [0.83, 11.92, 45.6], [0.56, 13.02, 45.15], [3.47, 4.97, 43.83], [-3.01, 11.96, 43.42], [0.86, 7.87, 43.17], [-3.36, 10.85, 43.03], [-0.29, 9.47, 42.93], [-2.3, 9.23, 42.72], [0.09, 10.57, 42.55], [0.44, 11.66, 42.14], [3.63, 6.25, 40.74], [-2.13, 13.3, 40.29], [0.29, 11.96, 40.15], [-1.68, 12.24, 39.89], [1.42, 8.18, 39.93], [-2.8, 10.61, 39.66], [0.97, 9.24, 39.52], [0.53, 10.3, 39.08], [-2.75, 10.35, 37.66], [3.21, 6.52, 37.26], [0.9, 10.53, 37.09], [2.91, 5.4, 36.89], [-0.18, 12.14, 36.75], [-2.2, 11.88, 36.56], [0.11, 13.27, 36.39], [0.34, 9.0, 35.99], [-2.48, 11.7, 34.53], [-2.16, 10.6, 34.12], [0.19, 9.23, 34.01], [-1.78, 9.5, 33.74], [1.32, 10.83, 33.8], [3.29, 5.11, 33.35], [0.98, 11.96, 33.49], [0.69, 13.08, 33.12], [3.53, 4.73, 31.26], [-2.92, 11.8, 30.67], [0.86, 7.8, 30.86], [-3.26, 10.76, 30.05], [-0.24, 9.21, 29.94], [-2.26, 8.93, 30.14], [0.07, 10.39, 30.33], [0.33, 11.48, 30.67]], "relaxed_positions_A": [[2.54, 7.17, 7.95], [-0.56, 13.08, 7.95], [-5.34, 8.95, 6.99], [-2.24, 11.29, 6.99], [5.23, 7.44, 8.56], [2.13, 4.7, 8.56], [-3.01, 9.48, 8.74], [0.09, 2.67, 8.74], [0.2, 7.08, 10.93], [3.3, 5.07, 10.93], [-4.01, 8.98, 11.14], [-0.92, 11.26, 11.15], [3.98, 7.21, 12.39], [0.88, 4.93, 12.39], [-0.24, 9.12, 12.56], [-3.34, 11.12, 12.56], [2.86, 7.07, 14.79], [-0.24, 13.17, 14.79], [-5.31, 8.98, 14.96], [-2.22, 11.26, 14.96], [5.31, 7.21, 16.24], [2.22, 4.93, 16.24], [-2.86, 9.12, 16.41], [0.24, 3.02, 16.41], [0.24, 7.07, 18.64], [3.34, 5.07, 18.64], [-3.98, 8.98, 18.8], [-0.88, 11.26, 18.8], [3.98, 7.21, 20.08], [0.88, 4.93, 20.08], [-0.24, 9.12, 20.25], [-3.34, 11.12, 20.25], [2.86, 7.07, 22.48], [-0.24, 13.17, 22.48], [-5.31, 8.98, 22.65], [-2.22, 11.26, 22.65], [5.3, 7.22, 23.91], [2.2, 4.92, 23.87], [-2.84, 9.1, 24.06], [0.19, 3.0, 24.15], [0.06, 6.98, 26.46], [3.3, 5.25, 26.2], [-4.02, 8.81, 26.42], [-0.81, 11.37, 26.57], [4.06, 7.14, 27.81], [1.04, 4.95, 27.87], [-0.34, 9.18, 27.96], [-3.46, 11.17, 27.23], [-3.65, 7.17, 7.95], [-0.56, 4.98, 7.95], [0.86, 8.95, 6.99], [-2.24, 3.2, 6.99], [-0.96, 7.44, 8.56], [2.13, 12.8, 8.56], [3.18, 9.48, 8.74], [0.09, 10.77, 8.74], [0.2, 15.18, 10.93], [-2.9, 5.07, 10.93], [2.18, 8.98, 11.14], [-0.92, 3.17, 11.15], [-2.22, 7.21, 12.39], [0.88, 13.03, 12.39], [-0.24, 1.02, 12.56], [2.86, 11.12, 12.56], [-3.34, 7.07, 14.79], [-0.24, 5.07, 14.79], [0.88, 8.98, 14.96], [-2.22, 3.16, 14.96], [-0.88, 7.21, 16.24], [2.22, 13.03, 16.24], [3.34, 9.12, 16.41], [0.24, 11.12, 16.41], [0.24, 15.17, 18.64], [-2.86, 5.07, 18.64], [2.22, 8.98, 18.8], [-0.88, 3.16, 18.8], [-2.22, 7.21, 20.08], [0.88, 13.03, 20.08], [-0.24, 1.02, 20.25], [2.86, 11.12, 20.25], [-3.34, 7.07, 22.48], [-0.24, 5.07, 22.48], [0.88, 8.98, 22.65], [-2.22, 3.16, 22.65], [-0.88, 7.21, 23.96], [2.24, 13.04, 23.93], [3.29, 9.12, 24.15], [0.24, 11.12, 24.14], [0.2, 15.04, 26.3], [-2.89, 5.32, 26.35], [2.14, 8.81, 26.61], [-0.84, 3.25, 26.6], [-2.28, 7.32, 28.02], [0.96, 13.11, 27.95], [-0.24, 1.04, 27.91], [2.71, 11.21, 27.33], [-2.95, 6.4, 46.95], [-2.52, 5.32, 46.72], [-0.23, 4.08, 46.09], [-2.08, 4.17, 46.5], [0.95, 5.6, 46.16], [-3.22, 8.05, 46.06], [0.61, 6.71, 45.78], [0.35, 7.81, 45.33], [-2.94, 7.86, 44.01], [-3.23, 6.76, 43.6], [0.65, 2.66, 43.35], [-3.58, 5.65, 43.21], [-0.51, 4.26, 43.11], [-2.51, 4.02, 42.9], [-0.12, 5.36, 42.73], [0.22, 6.45, 42.32], [-2.78, 9.14, 40.92], [-2.35, 8.09, 40.47], [0.07, 6.75, 40.33], [-1.9, 7.03, 40.06], [1.2, 2.98, 40.11], [-3.02, 5.4, 39.84], [0.75, 4.03, 39.7], [0.31, 5.09, 39.25], [-2.97, 5.14, 37.84], [-3.2, 9.41, 37.43], [0.68, 5.32, 37.27], [-3.5, 8.28, 37.07], [-0.4, 6.93, 36.93], [-2.42, 6.67, 36.74], [-0.11, 8.06, 36.57], [0.12, 3.8, 36.17], [-2.63, 6.4, 34.73], [-2.33, 5.31, 34.28], [0.06, 4.01, 34.12], [-1.98, 4.21, 33.84], [1.12, 5.63, 33.74], [-3.07, 8.03, 33.68], [0.75, 6.76, 33.46], [0.42, 7.88, 33.11], [-2.91, 7.72, 31.69], [-3.19, 6.57, 31.39], [0.74, 2.57, 30.95], [-3.55, 5.43, 31.12], [-0.55, 4.01, 30.76], [-2.39, 3.89, 31.27], [-0.32, 5.23, 30.62], [-0.18, 6.4, 30.41], [3.25, 9.1, 46.95], [3.67, 8.02, 46.72], [-0.23, 14.88, 46.09], [4.11, 6.87, 46.5], [-5.24, 8.3, 46.16], [2.98, 10.75, 46.06], [0.61, 1.31, 45.78], [0.35, 2.41, 45.33], [3.25, 10.56, 44.01], [2.97, 9.45, 43.6], [0.65, 13.46, 43.35], [2.62, 8.34, 43.21], [-0.51, 15.06, 43.11], [3.68, 6.72, 42.9], [-0.12, 16.16, 42.73], [0.22, 1.06, 42.32], [-2.78, 3.74, 40.92], [3.85, 10.79, 40.47], [0.07, 1.35, 40.33], [4.3, 9.73, 40.06], [1.2, 13.77, 40.11], [3.17, 8.1, 39.84], [0.75, 14.83, 39.7], [-5.88, 7.79, 39.25], [3.22, 7.84, 37.84], [3.0, 12.11, 37.43], [-5.51, 8.02, 37.27], [2.69, 10.98, 37.07], [-0.4, 1.54, 36.93], [3.78, 9.37, 36.74], [-0.11, 2.67, 36.57], [0.12, 14.59, 36.17], [3.49, 9.05, 34.8], [3.8, 7.97, 34.32], [-0.02, 14.89, 34.19], [4.18, 6.9, 33.87], [-5.05, 8.34, 33.9], [3.06, 10.66, 33.8], [-5.36, 9.44, 33.48], [0.58, 2.45, 33.02], [3.29, 10.24, 31.83], [2.96, 9.16, 31.36], [0.61, 13.43, 31.22], [2.58, 8.08, 30.96], [-0.45, 15.05, 30.91], [3.76, 6.56, 30.4], [-0.06, 16.1, 30.43], [0.25, 0.97, 29.89], [-2.95, 11.8, 46.95], [-2.52, 10.72, 46.72], [-0.23, 9.48, 46.09], [-2.08, 9.56, 46.5], [0.95, 11.0, 46.16], [2.98, 5.36, 46.06], [0.61, 12.11, 45.78], [0.35, 13.21, 45.33], [3.25, 5.16, 44.01], [-3.23, 12.15, 43.6], [0.65, 8.06, 43.35], [-3.58, 11.04, 43.21], [-0.51, 9.66, 43.11], [-2.51, 9.42, 42.9], [-0.12, 10.76, 42.73], [0.22, 11.85, 42.32], [3.41, 6.44, 40.92], [-2.35, 13.49, 40.47], [0.07, 12.15, 40.33], [-1.9, 12.43, 40.06], [1.2, 8.37, 40.11], [-3.02, 10.8, 39.84], [0.75, 9.43, 39.7], [0.31, 10.49, 39.25], [-2.97, 10.54, 37.84], [3.0, 6.71, 37.43], [0.68, 10.72, 37.27], [2.69, 5.59, 37.07], [-0.4, 12.33, 36.93], [-2.42, 12.07, 36.74], [-0.11, 13.46, 36.57], [0.12, 9.19, 36.17], [-2.69, 11.88, 34.71], [-2.37, 10.76, 34.31], [-0.01, 9.45, 34.19], [-1.99, 9.66, 33.94], [1.13, 11.03, 33.99], [3.11, 5.28, 33.46], [0.78, 12.16, 33.66], [0.49, 13.27, 33.27], [3.33, 4.91, 31.46], [-3.09, 11.88, 31.03], [0.58, 7.98, 31.07], [-3.41, 10.77, 30.62], [-0.41, 9.39, 30.04], [-2.43, 9.04, 30.29], [-0.18, 10.58, 30.45], [-0.01, 11.68, 30.82]], "largest_force_eV_per_A": 0.021}, "notes_on_the_results": {"warnings": ["The comparison with measurements had no search of the whole zone, and took every spin–orbit shift from r²SCAN, so it doesn't test how the edges of ZnSb are found here."]}, "run_times": ["structure search with the learned potential PET-MAD and D3 (240 atoms): 804 s on 16 vCPUs (Intel Xeon).", "r²SCAN+rVV10 potentials and edges of a bulk crystal in our DFT code, 2 runs (16 atoms): 7 to 10 s each on 16 vCPUs (AMD EPYC).", "HSE06 band edges of a bulk crystal in our DFT code, 2 runs (16 atoms): 15 to 23 s each on 16 vCPUs (AMD EPYC).", "r²SCAN+rVV10 relaxation of a slab in our DFT code, 4 runs (96 to 240 atoms): 121 to 2,231 s each on 16 vCPUs (Intel Xeon).", "r²SCAN+rVV10 single point of a slab in our DFT code, 3 runs (96 to 240 atoms): 50 to 292 s each on 16 vCPUs (Intel Xeon).", "HSE06 band edges of ZnSb, at listed points and over the zone, in our DFT code (16 atoms): 21 s on 16 vCPUs (AMD EPYC).", "HSE06 band edges of ZnCN₂, at listed points and over the zone, in our DFT code (16 atoms): 23 s on 16 vCPUs (Intel Xeon)."]}